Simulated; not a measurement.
{"material": "C2/m Ga₂O₃(100) on Pm-3m RbAu(110)", "family": "junctions of semiconductors and insulators", "design": {"substrate": "RbAu", "film": "Ga2O3", "fit": 1}, "method": "One abrupt interface between two stoichiometric slabs in vacuum, at 0 K, with the film strained to the substrate. Indices are on the axes of each space group's standard setting. Each crystal was relaxed beforehand in r²SCAN+rVV10 in VASP. The learned potential PET-MAD ranked its faces and endings, and with D3 chose the arrangement, and but for magnetic metals and some other magnets set the film's thinning and inner displacements and each slab's far face, which DFT holds as they are. r²SCAN+rVV10 in our DFT code (PAW, 480 eV, dipole correction) relaxed up to 6 Å on each side of the interface, and the same atoms of each slab alone, for up to three pairs of endings. The values are those of the pair with the highest work of separation less the cost of its two cuts, which is the potential's less what the bare slabs gain in DFT. Band edges are those of the unstrained bulk crystals in HSE06, plus any spin–orbit shift from r²SCAN in VASP, lined up by the atoms' potentials in each slab's middle, and followed to the interface along any field there.", "check_against_measurements": {"summary": "The valence offsets were compared with published measurements on 103 pairs, whatever face was measured, and the conduction offsets on 40, many of them derived from measured gaps. They were 0.91 and 0.93 eV off (root mean square). Half of the valence offsets were within 0.38 eV, but 19 missed by over 1 eV, and the worst by 3.9 eV. Sorted afterwards, those with a face that is said to be made neutral by a partly filled plane, or with a warning of a field, did no better than predicting no change, and those with a gap of over 6 eV were about 1.2 eV off. The work and the dipole are unchecked. About a fifth of the library was added after this comparison: most of its magnets, ordered alloys and semimetals, every crystal of over 24 atoms, and those with Pr, Nd or a noble gas.", "properties": {"valence offset": {"bar": "missed, with a mean error in a change of 0.92 eV, against a bar of 0.35 and 1.76 for predicting no change", "least_change_taken_as_resolved": "0.95 eV"}, "conduction offset": {"bar": "missed, with a mean error in a change of 0.70 eV, against a bar of 0.35 and 1.42 for predicting no change", "least_change_taken_as_resolved": "0.95 eV"}}}, "known_limit": "Our DFT code often warns that a k-mesh, which is shifted off Γ, lacks the crystal's symmetry. For 107 bulk crystals with that warning, the HSE06 gaps were within 0.1 eV of VASP's. Its effect on the slabs is untested.", "warnings": ["Nothing tests how far the two crystals would react in time, or whether this interface could be grown. Other faces, endings or oxygen contents can give very different values."], "substrate": {"formula": "RbAu", "space_group": "Pm-3m", "lattice_lengths_A": [4.047, 4.047, 4.047], "face": "(110)", "cells_in_the_ending": 1, "outer_planes_before_relaxing": "RbAu, RbAu at 2.9 Å", "on_the_relaxed_bare_face": "each element's outermost atom lies at a depth of 0.0 Å for Rb and 0.2 Å for Au", "hse06_gap_eV": 0.18, "r2scan_rvv10_gap_without_spin_orbit_coupling_eV": 0.38, "spin_orbit_coupling_included": true, "bare_ionisation_energy_eV": 2.87, "bare_electron_affinity_eV": 2.69}, "film": {"formula": "Ga2O3", "space_group": "C2/m", "lattice_lengths_A": [12.235, 3.04, 5.807], "face": "(100)", "cells_in_the_ending": 1, "outer_planes_before_relaxing": "GaO₂, Ga at 1.0 Å, O₂ at 2.1 Å", "on_the_relaxed_bare_face": "each element's outermost atom lies at a depth of 0.0 Å for O and 0.3 Å for Ga", "note": "The lattice lengths are the unstrained crystal's, and the bare levels the strained film's.", "hse06_gap_eV": 4.17, "r2scan_rvv10_gap_without_spin_orbit_coupling_eV": 2.97, "spin_orbit_coupling_included": true, "bare_ionisation_energy_eV": 8.17, "bare_electron_affinity_eV": 4.0}, "fit": "4 cells of Ga₂O₃(100) on 3 of RbAu(110), with [001] along [1-10], in 69.5 Å² and 208 atoms; the film is strained by −0.2% and −1.5% in the plane and +1.1% along its normal", "values": {"valence_offset_eV": -3.53, "conduction_offset_eV": 0.46, "work_of_separation_J_per_m2": 0.8, "shortest_distance_across_A": 2.64, "interface_dipole_eV": 1.77, "alignment": "straddling (type I), with the lower conduction edge in RbAu and the higher valence edge in RbAu"}, "standard_errors": {}, "definitions": {"valence_offset_eV": "The film's valence edge less the substrate's.", "conduction_offset_eV": "The film's conduction edge less the substrate's.", "work_of_separation_J_per_m2": "The energy to part the interface into two relaxed slabs, with the film still strained.", "shortest_distance_across_A": "The shortest distance between an atom of the substrate and one of the film.", "interface_dipole_eV": "How far joining raises the film's levels against the substrate's, from where a common vacuum level puts them."}, "search": ["the learned potential PET-MAD, with D3's dispersion, relaxed 32 placings, and has a work of separation of 0.83 J/m² for this one", "RbAu ends, before relaxing and in one cell of its face, in RbAu, RbAu at 2.9 Å", "Ga₂O₃ ends, before relaxing and in one cell of its face, in GaO₂, Ga at 1.0 Å, O₂ at 2.1 Å"], "other_endings": [], "bonding": "shortest distance across 2.64 Å (Ga–Au, the film's atom first); contacts within 1.17 times their covalent radii and 0.7 Å of both atoms' shortest: Ga–Au 2.9 per nm² at 2.64 Å, O–Rb 8.6 per nm² at 2.79–2.94 Å, Ga–Rb 4.3 per nm² at 3.38–3.45 Å", "structure": {"cell_A": [[0.0, 5.723, 0.0], [-12.14, 0.0, 0.0], [0.0, 0.0, 57.6]], "symbols": "Rb Au Rb Au Rb Au Rb Au Rb Au Rb Au Rb Au Rb Au Rb Au Rb Au Rb Au Rb Au Rb Au Rb Au Rb Au Rb Au Rb Au Rb Au Rb Au Rb Au Rb Au Rb Au Rb Au Rb Au O O Ga Ga O O Ga Ga O O O O Ga Ga O O Ga Ga O O O O Ga Ga O O Ga Ga O O O O Ga Ga O O Ga Ga O O O O Ga Ga O O Ga Ga O O O O Ga Ga O O Ga Ga O O O O Ga Ga O O Ga Ga O O O O Ga Ga O O Ga Ga O O O O Ga Ga O O Ga Ga O O O O Ga Ga O O Ga Ga O O O O Ga Ga O O Ga Ga O O O O Ga Ga O O Ga Ga O O O O Ga Ga O O Ga Ga O O O O Ga Ga O O Ga Ga O O O O Ga Ga O O Ga Ga O O O O Ga Ga O O Ga Ga O O", "substrate_atoms": 48, "positions_from_the_learned_potential_A": [[-8.1, 2.87, 6.55], [-6.08, 0.01, 6.74], [-8.1, 0.0, 9.49], [-6.07, 2.87, 9.41], [-8.09, 2.86, 12.29], [-6.07, 0.0, 12.29], [-8.09, 0.0, 15.15], [-6.07, 2.86, 15.15], [-8.09, 2.86, 18.01], [-6.07, 0.0, 18.01], [-8.09, 0.0, 20.88], [-6.07, 2.86, 20.88], [-8.04, 2.91, 23.61], [-6.06, 0.16, 23.92], [-8.16, 4.94, 26.7], [-5.84, 1.89, 26.28], [-4.05, 2.87, 6.55], [-2.03, 0.01, 6.74], [-4.05, 0.0, 9.49], [-2.03, 2.87, 9.41], [-4.05, 2.86, 12.29], [-2.02, 0.0, 12.29], [-4.05, 0.0, 15.15], [-2.02, 2.86, 15.15], [-4.05, 2.86, 18.01], [-2.02, 0.0, 18.01], [-4.05, 0.0, 20.88], [-2.02, 2.86, 20.88], [-4.04, 2.91, 23.6], [-2.02, 0.15, 23.94], [-4.04, 4.84, 26.57], [-2.24, 1.88, 26.29], [-0.0, 2.87, 6.55], [-10.12, 0.01, 6.74], [-0.0, 0.0, 9.49], [-10.12, 2.87, 9.41], [0.0, 2.86, 12.29], [-10.12, 0.0, 12.29], [0.0, 0.0, 15.15], [-10.12, 2.86, 15.15], [0.0, 2.86, 18.01], [-10.12, 0.0, 18.01], [0.0, 0.0, 20.88], [-10.12, 2.86, 20.88], [-0.04, 2.9, 23.62], [-10.11, 0.06, 23.78], [-12.03, 4.95, 26.71], [-10.1, 1.96, 25.92], [-11.63, 1.87, 51.05], [-11.63, 5.1, 51.03], [-10.11, 0.63, 50.77], [-11.63, 3.48, 50.13], [-10.11, 3.47, 49.06], [-10.11, 0.65, 48.87], [-11.63, 0.62, 47.86], [-1.01, 3.57, 47.11], [-11.63, 4.75, 46.98], [-11.63, 2.2, 46.91], [-10.11, 3.35, 45.08], [-1.01, 0.77, 44.98], [-11.63, 1.97, 44.91], [-10.11, 4.91, 44.06], [-11.63, 4.88, 43.02], [-11.63, 2.11, 42.97], [-10.11, 2.07, 41.93], [-11.63, 5.01, 41.08], [-10.11, 0.49, 41.01], [-10.11, 3.63, 40.91], [-11.63, 4.79, 39.07], [-11.63, 2.21, 38.98], [-10.11, 3.41, 38.9], [-11.63, 0.63, 38.06], [-10.11, 0.59, 37.01], [-10.11, 3.54, 36.96], [-11.63, 3.51, 35.92], [-1.01, 0.73, 35.07], [-11.63, 1.93, 35.0], [-11.63, 5.07, 34.91], [-10.11, 0.48, 33.08], [-1.02, 3.64, 32.96], [-11.64, 4.83, 32.94], [-10.11, 2.06, 32.16], [-11.62, 2.03, 31.1], [-11.62, 4.94, 30.98], [-10.11, 4.93, 29.96], [-11.61, 2.06, 29.22], [-10.11, 3.34, 28.94], [-10.11, 0.77, 28.92], [-2.53, 1.87, 51.05], [-2.52, 5.1, 51.03], [-1.01, 0.63, 50.77], [-2.52, 3.48, 50.13], [-1.01, 3.47, 49.06], [-1.01, 0.65, 48.87], [-2.52, 0.62, 47.86], [-4.04, 3.57, 47.11], [-2.53, 4.75, 46.98], [-2.52, 2.2, 46.91], [-1.01, 3.35, 45.08], [-4.04, 0.77, 44.98], [-2.52, 1.97, 44.91], [-1.01, 4.91, 44.06], [-2.52, 4.88, 43.02], [-2.52, 2.11, 42.97], [-1.01, 2.07, 41.93], [-2.52, 5.01, 41.08], [-1.01, 0.49, 41.01], [-1.01, 3.63, 40.91], [-2.52, 4.79, 39.07], [-2.52, 2.21, 38.98], [-1.01, 3.41, 38.9], [-2.52, 0.63, 38.06], [-1.01, 0.59, 37.01], [-1.01, 3.54, 36.96], [-2.52, 3.51, 35.92], [-4.04, 0.73, 35.07], [-2.52, 1.93, 35.0], [-2.52, 5.07, 34.91], [-1.02, 0.49, 33.05], [-4.04, 3.62, 32.91], [-2.54, 4.83, 32.92], [-1.05, 2.05, 32.07], [-2.51, 2.03, 30.94], [-2.52, 4.94, 30.95], [-0.99, 4.92, 29.95], [-2.5, 2.05, 28.95], [-0.92, 3.35, 28.93], [-0.92, 0.75, 28.92], [-5.56, 1.87, 51.05], [-5.56, 5.1, 51.03], [-4.04, 0.63, 50.77], [-5.56, 3.48, 50.13], [-4.04, 3.47, 49.06], [-4.04, 0.65, 48.87], [-5.56, 0.62, 47.86], [-7.08, 3.57, 47.11], [-5.56, 4.75, 46.98], [-5.56, 2.2, 46.91], [-4.04, 3.35, 45.08], [-7.08, 0.77, 44.98], [-5.56, 1.97, 44.91], [-4.04, 4.91, 44.06], [-5.56, 4.88, 43.02], [-5.56, 2.11, 42.97], [-4.04, 2.07, 41.93], [-5.56, 5.01, 41.08], [-4.04, 0.49, 41.01], [-4.04, 3.63, 40.91], [-5.56, 4.79, 39.07], [-5.56, 2.21, 38.98], [-4.04, 3.41, 38.9], [-5.56, 0.63, 38.06], [-4.04, 0.59, 37.01], [-4.04, 3.54, 36.96], [-5.56, 3.51, 35.92], [-7.08, 0.73, 35.07], [-5.56, 1.93, 35.0], [-5.56, 5.07, 34.91], [-4.04, 0.5, 33.03], [-7.06, 3.64, 32.96], [-5.55, 4.83, 32.92], [-4.04, 2.04, 31.98], [-5.58, 2.03, 30.94], [-5.56, 4.94, 30.95], [-4.04, 4.91, 29.94], [-5.58, 2.05, 28.95], [-4.04, 3.35, 28.93], [-4.04, 0.74, 28.89], [-8.6, 1.87, 51.05], [-8.59, 5.1, 51.03], [-7.08, 0.63, 50.77], [-8.59, 3.48, 50.13], [-7.08, 3.47, 49.06], [-7.08, 0.65, 48.87], [-8.59, 0.62, 47.86], [-10.11, 3.57, 47.11], [-8.6, 4.75, 46.98], [-8.59, 2.2, 46.91], [-7.08, 3.35, 45.08], [-10.11, 0.77, 44.98], [-8.59, 1.97, 44.91], [-7.08, 4.91, 44.06], [-8.59, 4.88, 43.02], [-8.59, 2.11, 42.97], [-7.08, 2.07, 41.93], [-8.59, 5.01, 41.08], [-7.08, 0.49, 41.01], [-7.08, 3.63, 40.91], [-8.59, 4.79, 39.07], [-8.59, 2.21, 38.98], [-7.08, 3.41, 38.9], [-8.59, 0.63, 38.06], [-7.08, 0.59, 37.01], [-7.08, 3.54, 36.96], [-8.59, 3.51, 35.92], [-10.11, 0.73, 35.07], [-8.59, 1.93, 35.0], [-8.59, 5.07, 34.91], [-7.06, 0.49, 33.06], [-10.11, 3.65, 33.01], [-8.58, 4.83, 32.94], [-7.04, 2.05, 32.07], [-8.61, 2.03, 31.09], [-8.6, 4.94, 30.98], [-7.08, 4.92, 29.96], [-8.62, 2.06, 29.22], [-7.16, 3.35, 28.93], [-7.17, 0.75, 28.92]], "relaxed_positions_A": [[-8.1, 2.87, 6.55], [-6.08, 0.01, 6.74], [-8.1, 0.0, 9.49], [-6.07, 2.87, 9.41], [-8.09, 2.86, 12.29], [-6.07, 0.0, 12.29], [-8.09, 0.0, 15.15], [-6.07, 2.86, 15.15], [-8.09, 2.86, 18.01], [-6.07, 0.0, 18.01], [-8.09, 0.0, 20.88], [-6.07, 2.86, 20.88], [-8.08, 2.92, 23.63], [-6.07, 0.17, 23.96], [-8.17, 4.95, 26.68], [-5.86, 1.87, 26.3], [-4.05, 2.87, 6.55], [-2.03, 0.01, 6.74], [-4.05, 0.0, 9.49], [-2.03, 2.87, 9.41], [-4.05, 2.86, 12.29], [-2.02, 0.0, 12.29], [-4.05, 0.0, 15.15], [-2.02, 2.86, 15.15], [-4.05, 2.86, 18.01], [-2.02, 0.0, 18.01], [-4.05, 0.0, 20.88], [-2.02, 2.86, 20.88], [-4.04, 2.93, 23.59], [-2.01, 0.17, 23.96], [-4.04, 4.83, 26.56], [-2.22, 1.86, 26.3], [-0.0, 2.87, 6.55], [-10.12, 0.01, 6.74], [-0.0, 0.0, 9.49], [-10.12, 2.87, 9.41], [0.0, 2.86, 12.29], [-10.12, 0.0, 12.29], [0.0, 0.0, 15.15], [-10.12, 2.86, 15.15], [0.0, 2.86, 18.01], [-10.12, 0.0, 18.01], [0.0, 0.0, 20.88], [-10.12, 2.86, 20.88], [-0.01, 2.91, 23.63], [-10.11, 0.1, 23.83], [-12.05, 4.95, 26.68], [-10.11, 2.0, 26.08], [-11.63, 1.88, 51.04], [-11.63, 5.12, 51.02], [-10.11, 0.64, 50.76], [-11.63, 3.49, 50.12], [-10.11, 3.48, 49.06], [-10.11, 0.66, 48.87], [-11.63, 0.63, 47.85], [-1.01, 3.58, 47.1], [-11.63, 4.77, 46.97], [-11.63, 2.21, 46.9], [-10.11, 3.37, 45.07], [-1.01, 0.79, 44.98], [-11.63, 1.99, 44.9], [-10.11, 4.93, 44.06], [-11.63, 4.89, 43.01], [-11.63, 2.12, 42.96], [-10.11, 2.09, 41.92], [-11.63, 5.03, 41.07], [-10.11, 0.5, 41.0], [-10.11, 3.64, 40.91], [-11.63, 4.8, 39.07], [-11.63, 2.22, 38.97], [-10.11, 3.42, 38.9], [-11.63, 0.64, 38.05], [-10.11, 0.61, 37.01], [-10.11, 3.56, 36.96], [-11.63, 3.52, 35.92], [-1.01, 0.74, 35.07], [-11.63, 1.94, 35.0], [-11.63, 5.08, 34.9], [-10.11, 0.5, 33.09], [-1.02, 3.64, 32.98], [-11.64, 4.84, 32.92], [-10.11, 2.08, 32.13], [-11.62, 2.05, 31.09], [-11.63, 4.96, 31.0], [-10.11, 4.94, 29.97], [-11.61, 2.08, 29.19], [-10.11, 3.36, 28.98], [-10.11, 0.78, 28.95], [-2.53, 1.88, 51.04], [-2.52, 5.12, 51.02], [-1.01, 0.64, 50.76], [-2.52, 3.49, 50.12], [-1.01, 3.48, 49.06], [-1.01, 0.66, 48.87], [-2.52, 0.63, 47.85], [-4.04, 3.58, 47.1], [-2.53, 4.77, 46.97], [-2.53, 2.21, 46.9], [-1.01, 3.37, 45.07], [-4.04, 0.79, 44.98], [-2.53, 1.99, 44.9], [-1.01, 4.93, 44.06], [-2.53, 4.89, 43.01], [-2.53, 2.12, 42.96], [-1.01, 2.09, 41.92], [-2.53, 5.03, 41.07], [-1.01, 0.5, 41.0], [-1.01, 3.64, 40.91], [-2.53, 4.8, 39.07], [-2.53, 2.22, 38.97], [-1.01, 3.42, 38.9], [-2.53, 0.64, 38.05], [-1.01, 0.61, 37.01], [-1.01, 3.56, 36.96], [-2.53, 3.52, 35.92], [-4.04, 0.74, 35.07], [-2.53, 1.94, 35.0], [-2.53, 5.08, 34.9], [-1.02, 0.51, 33.07], [-4.04, 3.63, 32.93], [-2.54, 4.84, 32.9], [-1.05, 2.07, 32.05], [-2.51, 2.05, 30.94], [-2.52, 4.96, 30.96], [-1.0, 4.94, 29.95], [-2.51, 2.07, 28.93], [-0.93, 3.37, 28.94], [-0.92, 0.77, 28.93], [-5.56, 1.88, 51.04], [-5.56, 5.12, 51.02], [-4.04, 0.64, 50.76], [-5.56, 3.49, 50.12], [-4.04, 3.48, 49.06], [-4.04, 0.66, 48.87], [-5.56, 0.63, 47.85], [-7.08, 3.58, 47.1], [-5.56, 4.77, 46.97], [-5.56, 2.21, 46.9], [-4.04, 3.37, 45.07], [-7.08, 0.79, 44.98], [-5.56, 1.99, 44.9], [-4.04, 4.93, 44.06], [-5.56, 4.89, 43.01], [-5.56, 2.12, 42.96], [-4.04, 2.09, 41.92], [-5.56, 5.03, 41.07], [-4.04, 0.5, 41.0], [-4.04, 3.64, 40.91], [-5.56, 4.8, 39.07], [-5.56, 2.22, 38.97], [-4.04, 3.42, 38.9], [-5.56, 0.64, 38.05], [-4.04, 0.61, 37.01], [-4.04, 3.56, 36.96], [-5.56, 3.52, 35.92], [-7.08, 0.74, 35.07], [-5.56, 1.94, 35.0], [-5.56, 5.08, 34.9], [-4.04, 0.52, 33.04], [-7.06, 3.64, 32.98], [-5.55, 4.84, 32.9], [-4.04, 2.06, 31.96], [-5.58, 2.04, 30.94], [-5.57, 4.96, 30.96], [-4.04, 4.94, 29.93], [-5.58, 2.07, 28.93], [-4.04, 3.37, 28.94], [-4.04, 0.76, 28.9], [-8.6, 1.88, 51.04], [-8.59, 5.12, 51.02], [-7.08, 0.64, 50.76], [-8.59, 3.49, 50.12], [-7.08, 3.48, 49.06], [-7.08, 0.66, 48.87], [-8.59, 0.63, 47.85], [-10.11, 3.58, 47.1], [-8.6, 4.77, 46.97], [-8.6, 2.21, 46.9], [-7.08, 3.37, 45.07], [-10.11, 0.79, 44.98], [-8.6, 1.99, 44.9], [-7.08, 4.93, 44.06], [-8.6, 4.89, 43.01], [-8.6, 2.12, 42.96], [-7.08, 2.09, 41.92], [-8.6, 5.03, 41.07], [-7.08, 0.5, 41.0], [-7.08, 3.64, 40.91], [-8.6, 4.8, 39.07], [-8.6, 2.22, 38.97], [-7.08, 3.42, 38.9], [-8.6, 0.64, 38.05], [-7.08, 0.61, 37.01], [-7.08, 3.56, 36.96], [-8.6, 3.52, 35.92], [-10.11, 0.74, 35.07], [-8.6, 1.94, 35.0], [-8.6, 5.08, 34.9], [-7.07, 0.51, 33.07], [-10.11, 3.66, 33.02], [-8.59, 4.84, 32.92], [-7.04, 2.07, 32.05], [-8.61, 2.05, 31.09], [-8.6, 4.96, 31.0], [-7.09, 4.94, 29.95], [-8.62, 2.08, 29.19], [-7.16, 3.37, 28.94], [-7.17, 0.77, 28.93]], "largest_force_eV_per_A": 0.05}, "run_times": ["structure search with the learned potential PET-MAD and D3 (208 atoms): 795 s on 16 vCPUs (AMD EPYC).", "r²SCAN+rVV10 potentials and edges of a bulk crystal in our DFT code, 2 runs (2 to 10 atoms): 3 to 6 s each on 16 vCPUs (AMD EPYC).", "HSE06 band edges of a bulk crystal in our DFT code, 2 runs (2 to 10 atoms): 4 to 10 s each on 16 vCPUs (AMD EPYC).", "r²SCAN+rVV10 relaxation of a slab in our DFT code, 3 runs (48 to 208 atoms): 27 to 1,961 s each on 16 vCPUs (AMD EPYC, Intel Xeon).", "r²SCAN+rVV10 single point of a slab in our DFT code, 3 runs (48 to 208 atoms): 18 to 268 s each on 16 vCPUs (AMD EPYC)."]}